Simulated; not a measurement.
{"material": "P-4m2 AlInP₂(112) [zincblende (110)] on Ia-3 La₂O₃(110)", "family": "junctions of semiconductors and insulators", "design": {"substrate": "La2O3 Ia-3", "film": "AlInP2", "fit": 1}, "method": "One abrupt interface between two stoichiometric slabs in vacuum, at 0 K, with the film strained to the substrate. Indices are on the axes of each space group's standard setting. Each crystal was relaxed beforehand in r²SCAN+rVV10 in VASP. The learned potential PET-MAD ranked its faces and endings, and with D3 chose the arrangement, and but for magnetic metals and some other magnets set the film's thinning and inner displacements and each slab's far face, which DFT holds as they are. r²SCAN+rVV10 in our DFT code (PAW, 480 eV, dipole correction) relaxed up to 6 Å on each side of the interface, and the same atoms of each slab alone, for up to three pairs of endings. The values are those of the pair with the highest work of separation less the cost of its two cuts, which is the potential's less what the bare slabs gain in DFT. Band edges are those of the unstrained bulk crystals in HSE06, plus any spin–orbit shift from r²SCAN in VASP, lined up by the atoms' potentials in each slab's middle, and followed to the interface along any field there.", "check_against_measurements": {"summary": "The valence offsets were compared with published measurements on 103 pairs, whatever face was measured, and the conduction offsets on 40, many of them derived from measured gaps. They were 0.91 and 0.93 eV off (root mean square). Half of the valence offsets were within 0.38 eV, but 19 missed by over 1 eV, and the worst by 3.9 eV. Sorted afterwards, those with a face that is said to be made neutral by a partly filled plane, or with a warning of a field, did no better than predicting no change, and those with a gap of over 6 eV were about 1.2 eV off. The work and the dipole are unchecked. About a fifth of the library was added after this comparison: most of its magnets, ordered alloys and semimetals, every crystal of over 24 atoms, and those with Pr, Nd or a noble gas.", "properties": {"valence offset": {"bar": "missed, with a mean error in a change of 0.92 eV, against a bar of 0.35 and 1.76 for predicting no change", "least_change_taken_as_resolved": "0.95 eV"}, "conduction offset": {"bar": "missed, with a mean error in a change of 0.70 eV, against a bar of 0.35 and 1.42 for predicting no change", "least_change_taken_as_resolved": "0.95 eV"}}}, "warnings": ["Only those faces of La₂O₃ that have small cells were tried, so it may have one of lower energy.", "AlInP₂ is a small ordered cell, which stands for a crystal whose mixed atoms are usually disordered. Its gap and band edges may differ from a random one's by a few tenths of an eV.", "Nothing tests how far the two crystals would react in time, or whether this interface could be grown. Other faces, endings or oxygen contents can give very different values."], "caution": "Some of these results are doubtful; see the notes after them.", "substrate": {"formula": "La2O3", "space_group": "Ia-3", "lattice_lengths_A": [11.335, 11.335, 11.335], "face": "(110)", "cells_in_the_ending": 1, "outer_planes_before_relaxing": "La₃O₄, LaO₂ at 0.4 Å, LaO₃ at 2.0 Å, La₃O₃ at 2.4 Å", "on_the_relaxed_bare_face": "each element's outermost atom lies at a depth of 0.0 Å for La and 0.0 Å for O", "hse06_gap_eV": 4.91, "r2scan_rvv10_gap_without_spin_orbit_coupling_eV": 3.78, "spin_orbit_coupling_included": true, "bare_ionisation_energy_eV": 5.04, "bare_electron_affinity_eV": 0.13}, "film": {"formula": "AlInP2", "space_group": "P-4m2", "lattice_lengths_A": [4.0, 4.0, 5.688], "face": "(112)", "cells_in_the_ending": 1, "outer_planes_before_relaxing": "AlInP₂, AlInP₂ at 2.1 Å", "on_the_relaxed_bare_face": "each element's outermost atom lies at a depth of 0.0 Å for P, 0.7 Å for In and 0.8 Å for Al", "note": "The lattice lengths are the unstrained crystal's, and the bare levels the strained film's.", "hse06_gap_eV": 2.19, "r2scan_rvv10_gap_without_spin_orbit_coupling_eV": 1.84, "spin_orbit_coupling_included": true, "bare_ionisation_energy_eV": 5.84, "bare_electron_affinity_eV": 3.66}, "fit": "2 cells of AlInP₂(112) on 1 of La₂O₃(110), with [20-1] along [1-1-1], in 90.8 Å² and 172 atoms; the film is strained by +0.2% and −0.1% in the plane and +0.0% along its normal", "values": {"valence_offset_eV": 2.2, "conduction_offset_eV": -0.53, "work_of_separation_J_per_m2": 1.65, "shortest_distance_across_A": 1.77, "interface_dipole_eV": 3.0, "alignment": "straddling (type I), with the lower conduction edge in AlInP₂ and the higher valence edge in AlInP₂"}, "standard_errors": {}, "definitions": {"valence_offset_eV": "The film's valence edge less the substrate's.", "conduction_offset_eV": "The film's conduction edge less the substrate's.", "work_of_separation_J_per_m2": "The energy to part the interface into two relaxed slabs, with the film still strained.", "shortest_distance_across_A": "The shortest distance between an atom of the substrate and one of the film.", "interface_dipole_eV": "How far joining raises the film's levels against the substrate's, from where a common vacuum level puts them."}, "search": ["the learned potential PET-MAD, with D3's dispersion, relaxed 64 placings of 2 pairs of endings, and has a work of separation of 1.63 J/m² for this one", "La₂O₃ ends, before relaxing and in one cell of its face, in La₃O₄, LaO₂ at 0.4 Å, LaO₃ at 2.0 Å, La₃O₃ at 2.4 Å", "AlInP₂ ends, before relaxing and in one cell of its face, in AlInP₂, AlInP₂ at 2.1 Å", "AlInP₂'s indices are on its ordered cell's axes, and its (112) is the (110) face of its parent zincblende"], "other_endings": ["in the same DFT with La₂O₃ ending in LaO₃, La₃O₃ at 0.4 Å, La₃O₄ at 2.2 Å, LaO₂ at 2.5 Å, which ranks 0.09 J/m² behind: valence offset +1.81 eV, conduction offset −0.92 eV, dipole +2.48 eV and work of separation 1.56 J/m², with a bare ionisation energy of 5.17 eV for La₂O₃ and Al–O nearest across (its joined cell's furthest atom, of O, moved 0.66 Å)"], "bonding": "shortest distance across 1.77 Å (Al–O, the film's atom first); contacts within 1.17 times their covalent radii and 0.7 Å of both atoms' shortest: Al–O 2.2 per nm² at 1.77–1.79 Å, In–O 2.2 per nm² at 2.13–2.23 Å, P–La 5.5 per nm² at 2.90–3.59 Å", "structure": {"cell_A": [[9.816, 0.0, 0.0], [-3.272, 9.255, 0.0], [0.0, 0.0, 50.4]], "symbols": "O La O O La La O O La O La O O O La La O O O La O La O O La La O O La O La O O O La La O O O La O La O O La La O O La O La O O O La La O O O La O La O O La La O O La O La O O O La La O O O La O La O O La La O O La O La O O O La La O O O La P In Al P P In Al P P In Al P P In Al P P In Al P P In Al P P In Al P P In Al P P In Al P P In Al P P In Al P P In Al P P In Al P P In Al P P In Al P P In Al P P In Al P P In Al P", "substrate_atoms": 100, "positions_from_the_learned_potential_A": [[0.89, 4.56, 7.03], [4.71, 0.27, 7.09], [4.1, 2.51, 7.1], [7.11, 6.4, 7.23], [1.66, 2.4, 7.32], [4.95, 6.99, 7.29], [2.65, 7.5, 7.31], [-0.66, 2.12, 7.57], [-1.37, 4.48, 7.48], [2.57, 0.05, 7.64], [1.82, 5.77, 8.81], [5.63, 8.33, 8.97], [5.63, 0.94, 9.06], [4.32, 5.66, 9.01], [4.75, 3.27, 9.19], [-1.8, 7.83, 9.1], [7.13, 3.61, 9.29], [2.26, 3.37, 9.34], [-0.55, 5.78, 9.29], [8.03, 1.32, 9.41], [-0.79, 9.17, 10.89], [4.72, 7.08, 10.99], [2.24, 6.9, 10.95], [-0.53, 2.46, 11.11], [-1.62, 4.64, 11.19], [4.9, 0.01, 11.19], [7.09, 6.81, 11.24], [4.31, 2.36, 11.4], [1.83, 2.19, 11.4], [7.34, 0.05, 11.48], [-1.45, 7.97, 12.94], [7.1, 3.46, 13.01], [4.31, 5.95, 13.03], [-0.55, 5.64, 13.1], [1.82, 6.05, 13.17], [8.37, 1.42, 13.17], [2.23, 3.67, 13.24], [0.9, 8.36, 13.31], [0.9, 0.9, 13.33], [4.72, 3.6, 13.4], [4.17, 9.25, 14.88], [7.99, 4.76, 14.95], [-2.49, 7.17, 14.96], [4.06, 2.02, 15.09], [4.91, 6.94, 15.18], [1.64, 2.31, 15.18], [-0.78, 2.61, 15.26], [2.49, 6.72, 15.39], [1.82, 9.12, 15.4], [5.65, 4.64, 15.48], [8.37, 1.02, 16.95], [2.38, 3.73, 17.02], [-0.9, 5.52, 17.04], [1.04, 0.95, 17.11], [-1.82, 7.83, 17.18], [4.72, 3.21, 17.18], [0.55, 8.24, 17.25], [5.5, 7.94, 17.32], [5.99, 1.17, 17.34], [1.45, 5.92, 17.41], [5.76, 4.56, 18.88], [1.45, 2.45, 18.95], [8.77, 2.27, 18.97], [2.72, 7.07, 19.09], [4.91, 0.0, 19.18], [-1.64, 4.63, 19.18], [3.82, 2.18, 19.27], [-2.23, 6.98, 19.39], [5.09, 6.81, 19.41], [0.78, 4.7, 19.48], [5.08, 3.34, 21.02], [0.54, 8.12, 21.04], [1.04, 1.3, 21.03], [5.97, 1.01, 21.16], [8.34, 1.39, 21.13], [1.8, 6.04, 21.16], [5.5, 8.3, 21.22], [7.47, 3.74, 21.29], [4.14, 5.54, 21.29], [-1.84, 8.23, 21.37], [0.82, 4.61, 22.87], [4.65, 0.13, 22.98], [3.95, 2.43, 22.95], [7.31, 6.66, 23.14], [1.59, 2.29, 23.2], [4.84, 6.93, 23.17], [2.44, 7.3, 23.22], [9.07, 1.91, 23.36], [-1.56, 4.46, 23.39], [-0.98, 9.18, 23.49], [1.79, 5.66, 24.85], [5.59, 8.33, 25.21], [5.52, 0.82, 25.38], [4.05, 5.3, 24.46], [4.65, 3.27, 25.17], [-1.91, 7.83, 25.11], [6.73, 3.09, 24.27], [2.19, 3.39, 25.29], [-0.65, 5.83, 25.55], [7.84, 1.25, 25.16], [-0.68, 2.92, 43.37], [4.96, 7.2, 42.69], [-1.65, 4.9, 42.64], [5.92, 4.95, 43.2], [5.9, 1.79, 41.16], [8.43, 1.75, 41.2], [5.17, 4.04, 41.15], [2.79, 4.02, 40.98], [5.91, 5.25, 39.19], [5.17, 0.56, 39.05], [5.16, 7.52, 39.06], [-0.49, 2.81, 39.03], [5.92, 8.74, 37.17], [5.18, 4.06, 37.08], [8.46, 1.75, 37.08], [6.08, 1.69, 37.0], [-0.62, 2.95, 35.16], [5.18, 7.52, 35.07], [5.2, 0.58, 35.08], [6.09, 5.16, 34.99], [5.94, 1.78, 33.16], [8.47, 1.73, 33.07], [5.2, 4.05, 33.07], [2.83, 3.99, 32.99], [5.94, 5.24, 31.15], [5.2, 0.61, 31.01], [5.22, 7.52, 31.07], [-0.45, 2.83, 30.99], [5.93, 8.74, 29.14], [5.31, 4.09, 29.0], [8.43, 1.73, 29.1], [6.06, 1.65, 28.82], [-0.71, 2.89, 27.19], [1.75, 2.74, 27.28], [5.07, 0.29, 27.01], [6.26, 5.26, 26.94], [2.59, 7.54, 43.37], [1.69, 2.57, 42.69], [4.89, 0.27, 42.64], [2.65, 0.32, 43.2], [-0.65, 6.41, 41.16], [1.88, 6.38, 41.2], [-1.38, 8.67, 41.15], [6.07, 8.64, 40.98], [2.64, 0.62, 39.19], [-1.38, 5.19, 39.05], [1.89, 2.89, 39.06], [2.78, 7.44, 39.03], [2.65, 4.11, 37.17], [-1.37, 8.68, 37.08], [1.91, 6.37, 37.08], [-0.46, 6.32, 37.0], [2.65, 7.57, 35.16], [1.91, 2.89, 35.07], [-1.35, 5.21, 35.08], [2.82, 0.53, 34.99], [-0.61, 6.41, 33.16], [1.92, 6.36, 33.07], [-1.34, 8.68, 33.07], [6.1, 8.62, 32.99], [2.67, 0.63, 31.18], [-1.35, 5.19, 31.08], [1.95, 2.89, 31.07], [2.85, 7.5, 31.03], [2.74, 4.09, 29.16], [-1.34, 8.66, 29.11], [1.96, 6.34, 29.17], [-0.4, 6.32, 29.03], [2.56, 7.37, 27.19], [5.03, 7.41, 27.17], [-1.21, 5.17, 27.12], [2.75, 0.48, 27.0]], "relaxed_positions_A": [[0.89, 4.56, 7.03], [4.71, 0.27, 7.09], [4.1, 2.51, 7.1], [7.11, 6.4, 7.23], [1.66, 2.4, 7.32], [4.95, 6.99, 7.29], [2.65, 7.5, 7.31], [-0.66, 2.12, 7.57], [-1.37, 4.48, 7.48], [2.57, 0.05, 7.64], [1.82, 5.77, 8.81], [5.63, 8.33, 8.97], [5.63, 0.94, 9.06], [4.32, 5.66, 9.01], [4.75, 3.27, 9.19], [-1.8, 7.83, 9.1], [7.13, 3.61, 9.29], [2.26, 3.37, 9.34], [-0.55, 5.78, 9.29], [8.03, 1.32, 9.41], [-0.79, 9.17, 10.89], [4.72, 7.08, 10.99], [2.24, 6.9, 10.95], [-0.53, 2.46, 11.11], [-1.62, 4.64, 11.19], [4.9, 0.01, 11.19], [7.09, 6.81, 11.24], [4.31, 2.36, 11.4], [1.83, 2.19, 11.4], [7.34, 0.05, 11.48], [-1.45, 7.97, 12.94], [7.1, 3.46, 13.01], [4.31, 5.95, 13.03], [-0.55, 5.64, 13.1], [1.82, 6.05, 13.17], [8.37, 1.42, 13.17], [2.23, 3.67, 13.24], [0.9, 8.36, 13.31], [0.9, 0.9, 13.33], [4.72, 3.6, 13.4], [4.17, 9.25, 14.88], [7.99, 4.76, 14.95], [-2.49, 7.17, 14.96], [4.06, 2.02, 15.09], [4.91, 6.94, 15.18], [1.64, 2.31, 15.18], [-0.78, 2.61, 15.26], [2.49, 6.72, 15.39], [1.82, 9.12, 15.4], [5.65, 4.64, 15.48], [8.37, 1.02, 16.95], [2.38, 3.73, 17.02], [-0.9, 5.52, 17.04], [1.04, 0.95, 17.11], [-1.82, 7.83, 17.18], [4.72, 3.21, 17.18], [0.55, 8.24, 17.25], [5.5, 7.94, 17.32], [5.99, 1.17, 17.34], [1.45, 5.92, 17.41], [5.76, 4.56, 18.88], [1.45, 2.45, 18.95], [8.77, 2.27, 18.97], [2.72, 7.07, 19.09], [4.91, 0.0, 19.18], [-1.64, 4.63, 19.18], [3.82, 2.18, 19.27], [-2.23, 6.98, 19.39], [5.09, 6.81, 19.41], [0.78, 4.7, 19.48], [5.1, 3.34, 21.03], [0.54, 8.12, 21.05], [1.04, 1.31, 21.04], [5.97, 1.01, 21.16], [8.35, 1.41, 21.15], [1.81, 6.05, 21.17], [5.5, 8.31, 21.23], [7.48, 3.76, 21.3], [4.15, 5.54, 21.3], [-1.84, 8.23, 21.39], [0.82, 4.63, 22.89], [4.65, 0.14, 22.99], [3.94, 2.44, 22.95], [7.31, 6.66, 23.15], [1.59, 2.29, 23.22], [4.84, 6.93, 23.18], [2.45, 7.31, 23.23], [9.07, 1.92, 23.39], [-1.56, 4.45, 23.41], [-0.97, 9.18, 23.5], [1.8, 5.66, 24.86], [5.6, 8.32, 25.23], [5.51, 0.84, 25.42], [4.05, 5.3, 24.47], [4.65, 3.27, 25.19], [-1.91, 7.83, 25.13], [6.7, 3.06, 24.23], [2.19, 3.39, 25.32], [-0.66, 5.82, 25.56], [7.82, 1.24, 25.17], [-0.69, 2.91, 43.41], [4.96, 7.19, 42.72], [-1.65, 4.89, 42.68], [5.92, 4.94, 43.24], [5.9, 1.78, 41.2], [8.43, 1.74, 41.23], [5.16, 4.04, 41.18], [2.79, 4.01, 41.01], [5.91, 5.24, 39.23], [5.17, 0.55, 39.09], [5.16, 7.51, 39.1], [-0.5, 2.8, 39.07], [5.92, 8.73, 37.21], [5.17, 4.05, 37.12], [8.46, 1.74, 37.12], [6.08, 1.68, 37.03], [-0.62, 2.94, 35.2], [5.18, 7.51, 35.11], [5.19, 0.58, 35.12], [6.09, 5.15, 35.03], [5.93, 1.78, 33.2], [8.46, 1.72, 33.11], [5.2, 4.04, 33.11], [2.82, 3.98, 33.02], [5.94, 5.24, 31.19], [5.2, 0.6, 31.05], [5.21, 7.52, 31.1], [-0.45, 2.83, 31.02], [5.92, 8.72, 29.16], [5.3, 4.08, 29.04], [8.42, 1.72, 29.14], [6.05, 1.64, 28.86], [-0.73, 2.87, 27.21], [1.74, 2.72, 27.29], [5.06, 0.3, 27.05], [6.25, 5.23, 26.97], [2.59, 7.54, 43.41], [1.69, 2.56, 42.72], [4.89, 0.26, 42.68], [2.64, 0.31, 43.24], [-0.65, 6.41, 41.2], [1.88, 6.37, 41.23], [-1.38, 8.67, 41.18], [6.06, 8.64, 41.01], [2.63, 0.62, 39.23], [-1.38, 5.18, 39.09], [1.89, 2.89, 39.1], [2.78, 7.43, 39.07], [2.64, 4.1, 37.21], [-1.37, 8.68, 37.12], [1.91, 6.37, 37.12], [-0.47, 6.31, 37.03], [2.65, 7.57, 35.2], [1.91, 2.88, 35.11], [-1.35, 5.2, 35.12], [2.82, 0.52, 35.03], [-0.61, 6.4, 33.2], [1.92, 6.35, 33.11], [-1.34, 8.67, 33.11], [6.1, 8.61, 33.02], [2.67, 0.62, 31.21], [-1.35, 5.19, 31.1], [1.95, 2.88, 31.1], [2.84, 7.49, 31.05], [2.74, 4.08, 29.18], [-1.35, 8.65, 29.15], [1.95, 6.33, 29.19], [-0.41, 6.3, 29.05], [2.54, 7.37, 27.2], [5.02, 7.39, 27.17], [-1.22, 5.16, 27.13], [2.74, 0.46, 27.02]], "largest_force_eV_per_A": 0.034}, "notes_on_the_results": {"warnings": ["The joined cell has rearranged, moving an atom of O in La₂O₃ by 1.2 Å, and another search could end elsewhere."]}, "run_times": ["structure search with the learned potential PET-MAD and D3 (172 atoms): 559 s on 16 vCPUs (AMD EPYC).", "r²SCAN+rVV10 potentials and edges of a bulk crystal in our DFT code, 2 runs (4 to 40 atoms): 5 to 14 s each on 16 vCPUs (AMD EPYC).", "HSE06 band edges of a bulk crystal in our DFT code (40 atoms): 18 s on 60 vCPUs (AMD EPYC).", "HSE06 band edges of a bulk crystal in our DFT code (4 atoms): 7 s on 16 vCPUs (AMD EPYC).", "r²SCAN+rVV10 relaxation of a slab in our DFT code, 5 runs (72 to 172 atoms): 67 to 661 s each on 16 vCPUs (AMD EPYC, Intel Xeon).", "r²SCAN+rVV10 single point of a slab in our DFT code, 5 runs (72 to 172 atoms): 16 to 192 s each on 16 vCPUs (AMD EPYC, Intel Xeon)."]}